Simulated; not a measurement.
{"solid": "NbB", "about": "A crystal that was tested as a rival to conductors in their atomic layer deposition. It may be unstable, or no solid at these temperatures. It was relaxed from a database's structure, with no shaking. No other forms were searched, so this needn't be the lowest or the usual one.", "method": "Plane-wave PAW DFT, with no Hubbard U or spin–orbit coupling. rev-vdW-DF2 made the structures, and the other functionals are single points on those. Each energy had a search for lower electronic states, and is extrapolated to no smearing. optB88-vdW is close kin to rev-vdW-DF2, so their agreement shows little, and RPBE has no dispersion, which leaves layered and molecular crystals strained or unbound. Every functional's thermal terms come from rev-vdW-DF2's harmonic phonons (by phonopy), at a fixed volume, with no electronic, magnetic or configurational entropy. Melting, sublimation and other changes of phase are ignored.", "lab_check": "This sort of solid hasn't been checked against measurements here.", "formation_in_eV_an_atom": {"from": "solid Nb and α-boron", "static_energy": {"rev-vdW-DF2": -0.796, "r²SCAN+rVV10": -0.865, "optB88-vdW": -0.747, "RPBE": -0.795}, "agreement_on_that": "The methods agree on the sign, and range over 0.12 eV an atom, or 15% of their mean.", "enthalpy_at_298_K": {"rev-vdW-DF2": -0.805, "r²SCAN+rVV10": -0.875, "optB88-vdW": -0.756, "RPBE": -0.805}, "free_energy_at_200_°C": {"rev-vdW-DF2": -0.78, "r²SCAN+rVV10": -0.85, "optB88-vdW": -0.731, "RPBE": -0.78}, "free_energy_at_300_°C": {"rev-vdW-DF2": -0.776, "r²SCAN+rVV10": -0.845, "optB88-vdW": -0.726, "RPBE": -0.775}, "free_energy_at_400_°C": {"rev-vdW-DF2": -0.771, "r²SCAN+rVV10": -0.841, "optB88-vdW": -0.722, "RPBE": -0.771}}, "in_rev-vdW-DF2": {"space_group": "Cmcm (63)", "volume_in_Å³_an_atom": 11.39, "shortest_distances_in_Å": {"B–B": 1.882, "B–Nb": 2.409, "Nb–Nb": 2.924}, "structure": {"cell": {"a_Å": 4.668, "b_Å": 4.668, "c_Å": 3.164, "alpha": 90.0, "beta": 90.0, "gamma": 138.624}, "fractional_positions": "Nb 0.8544 0.1456 0.2500; Nb 0.1456 0.8544 0.7500; B 0.5584 0.4416 0.2500; B 0.4416 0.5584 0.7500"}, "phonons": {"atoms_in_the_supercell": 48, "highest_in_cm⁻¹_with_no_LO–TO_splitting": 651, "zero_point_energy_in_eV_an_atom": 0.073, "entropy_at_298_K_in_J/K_a_mole_of_formula_units": 31.6}}, "run_times": ["rev-vdW-DF2 relaxation of a crystal (4 atoms): 8 s on 16 vCPUs (AMD EPYC).", "rev-vdW-DF2 single point, with a search for lower electronic states (4 atoms): 14 s on 16 vCPUs (AMD EPYC).", "r²SCAN+rVV10 single point, with a search for lower electronic states (4 atoms): 15 s on 16 vCPUs (AMD EPYC).", "optB88-vdW single point, with a search for lower electronic states (4 atoms): 13 s on 16 vCPUs (AMD EPYC).", "RPBE single point, with a search for lower electronic states (4 atoms): 13 s on 16 vCPUs (AMD EPYC).", "rev-vdW-DF2 forces for phonopy's finite displacements, in the DFT code (48 atoms): 48 s on 16 vCPUs (AMD EPYC)."]}